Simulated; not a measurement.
{"formula": "RhTe", "space_group": "P2_1/c", "property": "plasma frequency and Fermi velocity", "method": {"name": "r²SCAN", "program": "The DFT code and BoltzTraP2 26.3.1", "known_error": "In our tests on 28 metals, its plasma frequencies missed the measured ones by 13% in the median and were mostly too high, most of all in the magnets Fe and FeSn, at 1.7 and 2.6 times the measured."}, "notes": ["BoltzTraP2 interpolated the bands from 970 irreducible k-points. The sums over the Fermi surface are at 300 K, without spin–orbit coupling. The plasma frequency is Drude's, unscreened. All electrons are taken to have one mean free path λ, which isn't calculated. Correlations that make electrons heavier are left out."], "values": {"plasma_frequency_eV": 2.72, "rms_fermi_velocity_1e5_m_per_s": 3.54, "resistivity_times_mean_free_path_1e-16_ohm_m2": 25.0, "lowest_plasma_frequency_eV": 2.37, "highest_plasma_frequency_eV": 3.18, "resistivity_times_mean_free_path_along_best_axis_1e-16_ohm_m2": 20.0, "resistivity_times_mean_free_path_along_worst_axis_1e-16_ohm_m2": 29.6}, "structure": {"cell": {"a": 4.441, "b": 6.552, "c": 5.81, "beta": 104.79}, "sites": [["Rh", "4e", 0.1531, 0.2061, 0.0512], ["Te", "4e", 0.2699, 0.5695, 0.2441]], "relaxed_in": "r²SCAN", "starting_structure": "a guess, made by putting other elements into another crystal's structure, and relaxing or resizing it with learned potentials"}, "ground_state": {"method": "r²SCAN", "program": "dft", "energy_above_hull_meV_per_atom": 0, "magnetic_order": "none"}, "notes_on_the_results": {"notes": ["The plasma frequency is 3.18 eV at 3° from the normal to the bc plane, 2.54 at 3° from c and 2.37 along b, with a root mean square of 2.72. On their own k-mesh, these sums have 0.46 states per eV and atom at the Fermi level.", "The resistivity times λ is 20.0 × 10⁻¹⁶ Ω m² normal to the bc plane, 27.7 along c and 29.6 along b, with a harmonic mean of 25.0."]}, "run_times": {"this_property": ["r²SCAN single point with band energies, 5 runs (8 atoms, 264 k-points): from 11 s (bands at 320 k-points) to 21 s (bands at 970 k-points) on 16 vCPUs (AMD EPYC), summing to 72 s.", "BoltzTraP2, band interpolation and Boltzmann transport, 3 runs (8 atoms, 4 bands): from 3 s (147 irreducible k-points) to 4 s (970 irreducible k-points) on 4 vCPUs (AMD EPYC), summing to 10 s.", "Together these used 20 vCPU-minutes."]}}